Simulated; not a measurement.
{"material": "amorphous Al₄₄Si₄₂Y₁₄ oxide", "family": "silicate, aluminate and oxynitride glasses", "design": {"Al": 44, "Mg": 0, "Sr": 0, "La": 0, "Y": 14, "Sc": 0, "Ta": 0, "Ti": 0, "nitrogen": 0}, "nominal_atomic_percent": {"Al": 16.24, "Si": 15.5, "Y": 5.17, "O": 63.1}, "method": "One small cell of this glass, which a learned potential quenched from the melt. r²SCAN in the DFT code relaxed the atoms without spin, in a cell whose volume the potential had set, and HSE06 was run on the result. A gap lies between a cell's highest filled and lowest empty levels at Γ, so tail and defect states count. The formation energy is from the elements' crystals and O₂ and N₂ molecules, with no correction. The quench is many orders of magnitude faster than any real melt's, and the glass has no hydrogen or pores, so a deposited film may be denser or lighter. This composition may crystallise or unmix when it is really melted.", "check_against_measurements": "None of these values has been checked against measurements.", "atoms_in_the_cell": {"Al": 13, "O": 51, "Si": 12, "Y": 5}, "shows_crystalline_order": false, "formation_energy_ev_per_atom": -3.15, "r2scan_gap_ev": 4.538, "hse06_gap_ev": 5.61, "relaxation": {"converged": true, "steps": 6, "energy_change_ev": -0.081, "largest_force_left_ev_per_angstrom": 0.023}, "structure_from_the_learned_potential": {"cubic_cell_side_angstrom": 10.247, "positions_angstrom": {"Al": [[5.89, 9.092, 2.784], [0.919, 8.103, 1.892], [10.111, 4.803, 9.111], [0.113, 3.863, 4.604], [4.149, 1.588, 3.464], [7.29, 6.558, 9.007], [9.106, 6.434, 3.914], [1.937, 9.478, 4.048], [1.988, 6.603, 4.043], [5.167, 8.381, 8.274], [1.186, 10.074, 7.047], [8.839, 9.331, 3.695], [1.773, 5.325, 6.751]], "O": [[4.963, 9.145, 1.273], [0.502, 2.636, 5.755], [3.591, 1.027, 0.529], [6.344, 1.011, 0.59], [5.079, 3.005, 7.946], [10.231, 4.241, 0.485], [3.915, 4.681, 0.433], [1.72, 7.06, 0.582], [7.011, 7.325, 0.306], [1.505, 9.586, 0.836], [8.693, 2.212, 1.188], [0.44, 6.705, 3.16], [1.147, 1.934, 1.124], [2.052, 8.659, 7.797], [4.685, 1.847, 5.102], [6.316, 5.118, 8.647], [2.039, 7.893, 5.293], [1.118, 5.269, 5.142], [1.121, 5.816, 8.294], [4.984, 10.012, 8.948], [3.227, 6.334, 6.859], [6.331, 0.568, 6.399], [6.351, 3.561, 1.071], [8.687, 7.922, 4.822], [7.046, 2.674, 4.431], [7.913, 0.254, 4.598], [4.408, 7.144, 9.226], [8.975, 6.162, 8.945], [9.851, 9.471, 7.499], [8.745, 4.8, 4.717], [10.195, 3.359, 8.157], [5.466, 7.69, 3.704], [2.149, 0.079, 5.587], [4.364, 8.735, 6.717], [7.363, 3.805, 6.694], [0.083, 3.356, 2.991], [6.817, 7.879, 7.889], [5.29, 5.557, 2.28], [2.512, 8.104, 2.911], [2.711, 0.619, 2.939], [7.633, 8.946, 2.37], [7.472, 2.705, 9.127], [2.424, 3.747, 7.226], [8.089, 6.398, 2.521], [1.74, 1.323, 7.804], [5.634, 0.449, 3.475], [9.55, 8.059, 0.934], [3.567, 5.846, 4.084], [6.134, 5.25, 4.793], [4.247, 3.027, 2.552], [0.285, 9.43, 3.304]], "Si": [[1.099, 2.728, 7.254], [7.257, 2.364, 0.467], [8.086, 7.579, 1.454], [10.161, 2.973, 1.452], [7.265, 4.121, 5.118], [4.973, 0.201, 0.268], [2.962, 7.938, 6.637], [2.158, 0.712, 1.312], [5.123, 6.11, 3.826], [6.442, 1.175, 4.848], [4.906, 4.103, 1.584], [6.595, 3.585, 8.09]], "Y": [[3.767, 7.092, 1.071], [4.184, 1.077, 7.041], [7.955, 9.233, 6.551], [4.018, 4.997, 8.568], [0.465, 7.793, 9.221]]}}, "structure_relaxed_by_dft": {"cubic_cell_side_angstrom": 10.247, "positions_angstrom": {"Al": [[5.921, 9.105, 2.762], [0.925, 8.102, 1.895], [10.094, 4.794, 9.126], [0.122, 3.838, 4.621], [4.148, 1.594, 3.457], [7.277, 6.553, 9.016], [9.112, 6.431, 3.901], [1.944, 9.488, 4.038], [1.985, 6.608, 4.062], [5.159, 8.373, 8.278], [1.18, 10.056, 7.019], [8.848, 9.351, 3.678], [1.774, 5.308, 6.767]], "O": [[4.962, 9.17, 1.266], [0.484, 2.606, 5.777], [3.586, 1.049, 0.512], [6.327, 1.043, 0.566], [5.081, 2.992, 7.967], [10.189, 4.273, 0.515], [3.913, 4.706, 0.459], [1.727, 7.05, 0.586], [7.008, 7.324, 0.31], [1.53, 9.581, 0.848], [8.681, 2.211, 1.2], [0.451, 6.702, 3.165], [1.135, 1.95, 1.093], [2.042, 8.652, 7.796], [4.688, 1.863, 5.095], [6.294, 5.11, 8.653], [2.011, 7.898, 5.316], [1.125, 5.251, 5.155], [1.118, 5.804, 8.314], [4.968, 10.009, 8.943], [3.224, 6.319, 6.882], [6.328, 0.582, 6.392], [6.357, 3.592, 1.025], [8.697, 7.93, 4.798], [7.05, 2.685, 4.431], [7.91, 0.251, 4.596], [4.4, 7.138, 9.232], [8.963, 6.161, 8.94], [9.836, 9.474, 7.438], [8.756, 4.797, 4.728], [10.193, 3.349, 8.184], [5.475, 7.7, 3.679], [2.185, 0.104, 5.576], [4.358, 8.712, 6.714], [7.363, 3.81, 6.702], [0.079, 3.337, 3.003], [6.809, 7.872, 7.898], [5.301, 5.556, 2.295], [2.512, 8.102, 2.919], [2.713, 0.633, 2.926], [7.656, 8.943, 2.354], [7.499, 2.727, 9.12], [2.409, 3.725, 7.25], [8.094, 6.379, 2.514], [1.731, 1.297, 7.803], [5.639, 0.454, 3.475], [9.565, 8.029, 0.933], [3.58, 5.868, 4.104], [6.149, 5.269, 4.802], [4.279, 3.029, 2.543], [0.294, 9.436, 3.296]], "Si": [[1.085, 2.702, 7.281], [7.262, 2.383, 0.453], [8.1, 7.561, 1.448], [10.151, 2.98, 1.452], [7.272, 4.13, 5.123], [4.963, 0.221, 0.254], [2.951, 7.915, 6.648], [2.156, 0.727, 1.3], [5.138, 6.119, 3.826], [6.448, 1.18, 4.846], [4.929, 4.117, 1.581], [6.589, 3.585, 8.096]], "Y": [[3.766, 7.101, 1.082], [4.154, 1.078, 7.005], [7.943, 9.197, 6.523], [4.003, 4.972, 8.6], [0.478, 7.776, 9.224]]}}, "run_times": ["a learned potential's quench at 7 K/ps in LAMMPS, 4 melts to a run, 4 runs (401 atoms): 3,879 to 4,939 s each on 4 vCPUs (AMD EPYC).", "a learned potential's quench of 6 small cells in LAMMPS (76 atoms): 242 s on 4 vCPUs (AMD EPYC).", "r²SCAN relaxation, 6 runs (76 to 81 atoms): 20 to 42 s each on 16 vCPUs (AMD EPYC, Intel Xeon).", "r²SCAN single point, 6 runs (76 to 81 atoms): 5 to 8 s each on 16 vCPUs (AMD EPYC, Intel Xeon).", "HSE06 single point, 6 runs (76 to 81 atoms): 11 to 16 s each on 16 vCPUs (AMD EPYC, Intel Xeon)."]}